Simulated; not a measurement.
{"formula": "LiSr2ScSi2", "space_group": "Ibam", "property": "Bader charges", "method": {"name": "r²SCAN, with Bader's analysis of the density", "program": "our DFT code", "known_error": "In our tests on over 100 crystals, our DFT code's and VASP's mean charges of an element differed by 0.01 e in the median, and by about 0.3 e at most, in perchlorates, where our DFT code's match a calculation with all the electrons."}, "notes": ["A Bader charge is not an oxidation state: in a salt it's usually smaller, and in an alloy it also counts how the atoms share the space.", "Our own script averages the atoms' charges, and gives any maximum of the density on a bond between two like atoms of a non-metal or metalloid to those atoms.", "The remaining notes are on the crystal's structure and ground state.", "In an intermetallic compound, boride, carbide or silicide of a transition metal, the gap in r²SCAN can be too wide as well as too narrow."], "values": {"mean_charges_e": {"Li": 0.85, "Sr": 1.33, "Sc": 1.45, "Si": -2.48}, "mean_basin_volumes_Å3": {"Li": 3.9, "Sr": 22.4, "Sc": 13.0, "Si": 47.5}}, "structure": {"cell": {"a": 6.577, "b": 14.423, "c": 6.604}, "sites": [["Li", "4a", 0, 0, 0.25], ["Sr", "8j", 0.2169, 0.1702, 0], ["Sc", "4b", 0.5, 0, 0.25], ["Si", "8j", 0.237, 0.396, 0]], "relaxed_in": "r²SCAN", "starting_structure": "a guess, made by putting other elements into another crystal's structure, and relaxing or resizing it with learned potentials"}, "ground_state": {"method": "r²SCAN", "program": "our DFT code", "energy_above_hull_meV_per_atom": 0, "magnetic_order": "none"}, "run_times": {"this_property": ["Our DFT code, r²SCAN single point with Bader charges (12 atoms, 128 k-points): 16 s on 4 vCPUs (Intel Xeon)."]}}